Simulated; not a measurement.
{"series": "Ordered monolayers: R = octadecyl; bare β-Ga₂O₃(010), rebuilt into ridges; 4.37 molecules per nm²", "what_changes": "the head", "about": "These values are gathered from the members' own records, and the series may have further members that aren't given here. A pair of members is compared in the methods that have both. The methods disagree on it if two put it in opposite orders, each by more than any stated margin, and it's otherwise too close to tell if one is within that margin. Signs are counted likewise. A percentage is null where the mean size is within the margin. Agreement between methods doesn't show that they're right.", "quantities": [{"quantity": "the energy of the equation, per molecule, in eV", "methods_and_checks": ["Plane-wave PAW DFT in VASP 6.6.1, at 0 K with no vibrations. rev-vdW-DF2 relaxed the structures, and r²SCAN+rVV10, optB88-vdW and BEEF-vdW are single points on those. These calculations missed our marks against measured monolayers, as their changes of work function are off by 69 to 87%, mostly too negative, and their energies are unchecked. A second, harder search of 55 random layers found a packing over 0.1 eV lower for 3 of them, by up to 0.3 eV (16%). It moved their changes of work function, which depend strongly on the packing, by about 0.14 eV (12%) on average, and by up to 1.6 eV."], "members": [{"member": "R–COOH → RCOO* + H*", "note": "One of the face's O has moved by 3.2 Å under the layer, and the values include that change of the face.", "rev-vdW-DF2": -3.29, "r²SCAN+rVV10": -3.58, "optB88-vdW": -4.03}, {"member": "R–NH₂ → RNH₂*", "rev-vdW-DF2": -2.58, "optB88-vdW": -3.27, "BEEF-vdW": -2.11}, {"member": "R–OH → RO* + H*", "note": "One of the face's O has moved by 3.3 Å under the layer, and the values include that change of the face.", "rev-vdW-DF2": -2.87, "r²SCAN+rVV10": -3.12, "optB88-vdW": -3.57, "BEEF-vdW": -2.28}, {"member": "R–PO(OH)₂ → RPO₃H* + H*", "note": "Protons moved as it relaxed. In each cell the molecules have given 6 to the face, where by the equation they give 3. The values are of the relaxed structure. Protons have made water of 1 of the face's own O in each cell, which stays in the layer. One of the face's O has moved by 3.1 Å under the layer, and the values include that change of the face.", "rev-vdW-DF2": -4.26, "r²SCAN+rVV10": -4.66, "optB88-vdW": -5.03, "BEEF-vdW": -3.49}, {"member": "R–SH → RS* + H*", "note": "One of the face's O has moved by 3.2 Å under the layer, and the values include that change of the face.", "rev-vdW-DF2": -3.13, "r²SCAN+rVV10": -3.32, "optB88-vdW": -3.81, "BEEF-vdW": -2.57}, {"member": "R–SO₃H → RSO₃* + H*", "rev-vdW-DF2": -3.6, "r²SCAN+rVV10": -3.93, "optB88-vdW": -4.37, "BEEF-vdW": -3.04}]}, {"quantity": "the change of work function, in eV", "methods_and_checks": ["Plane-wave PAW DFT in VASP 6.6.1, at 0 K with no vibrations. rev-vdW-DF2 relaxed the structures, and r²SCAN+rVV10, optB88-vdW and BEEF-vdW are single points on those. These calculations missed our marks against measured monolayers, as their changes of work function are off by 69 to 87%, mostly too negative, and their energies are unchecked. A second, harder search of 55 random layers found a packing over 0.1 eV lower for 3 of them, by up to 0.3 eV (16%). It moved their changes of work function, which depend strongly on the packing, by about 0.14 eV (12%) on average, and by up to 1.6 eV."], "members": [{"member": "R–COOH → RCOO* + H*", "note": "One of the face's O has moved by 3.2 Å under the layer, and the values include that change of the face."}, {"member": "R–NH₂ → RNH₂*"}, {"member": "R–OH → RO* + H*", "note": "One of the face's O has moved by 3.3 Å under the layer, and the values include that change of the face."}, {"member": "R–PO(OH)₂ → RPO₃H* + H*", "note": "Protons moved as it relaxed. In each cell the molecules have given 6 to the face, where by the equation they give 3. The values are of the relaxed structure. Protons have made water of 1 of the face's own O in each cell, which stays in the layer. One of the face's O has moved by 3.1 Å under the layer, and the values include that change of the face."}, {"member": "R–SH → RS* + H*", "note": "One of the face's O has moved by 3.2 Å under the layer, and the values include that change of the face.", "rev-vdW-DF2": -2.13, "r²SCAN+rVV10": -2.13, "optB88-vdW": -2.13, "BEEF-vdW": -2.1}, {"member": "R–SO₃H → RSO₃* + H*", "rev-vdW-DF2": -2.15, "r²SCAN+rVV10": -2.18, "optB88-vdW": -2.15, "BEEF-vdW": -2.1}]}]}